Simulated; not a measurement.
{"formula": "RaSi2P2", "space_group": "P4_2mc", "property": "Bader charges", "method": {"name": "r²SCAN, with Bader's analysis of the density", "program": "our DFT code", "known_error": "In our tests on over 100 crystals, our DFT code's and VASP's mean charges of an element differed by 0.01 e in the median, and by about 0.3 e at most, in perchlorates, where our DFT code's match a calculation with all the electrons."}, "notes": ["A Bader charge is not an oxidation state: in a salt it's usually smaller, and in an alloy it also counts how the atoms share the space.", "Our own script averages the atoms' charges, and gives any maximum of the density on a bond between two like atoms of a non-metal or metalloid to those atoms.", "The values leave out spin–orbit coupling.", "The remaining notes are on the crystal's structure and ground state.", "Nearly all the compounds of Ra from which the hull is built are copies of like elements' compounds, so a missing competing phase is likelier than usual.", "The gap in r²SCAN is typically 20 to 30% too narrow, by our tests."], "structure": {"cell": {"a": 7.604, "c": 8.455}, "sites": [["Ra", "2a", 0, 0, 0], ["Ra", "2c", 0, 0.5, 0.0308], ["Si", "4e", 0.1686, 0.5, 0.6137], ["Si", "4e", 0.336, 0.5, 0.3716], ["P", "8f", 0.2415, 0.2611, 0.7574]], "relaxed_in": "r²SCAN", "starting_structure": "a guess, made by putting other elements into another crystal's structure, with its cell estimated from like compounds, by learned potentials and a fit to DFT's volumes"}, "values": {"mean_charges_e": {"Ra": 1.43, "Si": 0.97, "P": -1.69}, "mean_basin_volumes_Å3": {"Ra": 29.5, "Si": 16.0, "P": 30.4}}, "ground_state": {"method": "r²SCAN", "program": "our DFT code", "energy_above_hull_meV_per_atom": 3, "magnetic_order": "none"}, "run_times": {"this_property": ["Our DFT code, r²SCAN single point with Bader charges (20 atoms, 5×5×5 k-mesh): 70 s on 4 vCPUs (Intel Xeon)."]}}